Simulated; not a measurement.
{"series": "Wet etching by OH⁻, with 3 further water molecules: Ge–H, with SiH₃ or GeH₃ on the centre", "what_changes": "the number of GeH₃ groups on the centre", "about": "These values are gathered from the members' own records, and the series may have further members that aren't given here. A pair of members is compared in the methods that have both. The methods disagree on it if two put it in opposite orders, each by more than any stated margin, and it's otherwise too close to tell if one is within that margin. Signs are counted likewise. A percentage is null where the mean size is within the margin. Agreement between methods doesn't show that they're right.", "quantities": [{"quantity": "the free-energy barrier at 25 °C, in kJ/mol, as the largest rise from the separate reactants, their complex or an intermediate", "methods_and_checks": ["Each cluster is a free molecule, whose name gives the bond that breaks after a dash, or as atoms 1 and 2 of its SMILES, and one step's rate isn't a film's etch rate. The functionals' values are def2-TZVPD single points by PySCF 2.15.1, in SMD water unless another continuum is named, on B3LYP-D4's structures, which a learned potential proposed, and with B3LYP-D4's vibrations. Any CCSD(T) is Psi4 1.11's DLPNO, with MP2's correction to the basis limit and ωB97M-V's solvation. The separate reactants are the cluster alone, and the etchant with its waters, each at 1 mol/L but for water, which is pure. Every method's barrier is along the path whose top is the lowest found by ωB97M-V, though it may start from a minimum beside that path, and every method's highest free energy is on that same path, which needn't be the lowest by the other methods. These calculations missed their check against measurements. ωB97M-V's barriers are 13 kJ/mol (17%) off on average for molecules in water, and order 49 of 53 clearly different pairs rightly, but its differences are about as far off as the measured ones are large. Against films' etch rates it's 27 kJ/mol (30%) off for Si, Ge and their compounds, and 44 (54%) too low for metals' oxides. It orders only 24 of 35 clear pairs of films rightly, and wrongly makes nitride faster than silica in dilute HF, and Ge slower than Si in H₂O₂.", "Water's own path also runs in such a bath, so a barrier above water's doesn't mean that this etchant slows the step."], "members": [{"member": "Ge(SiH₃)₃–H", "note": "Direct.", "ωB97M-V": 125.5, "PBE0-D3(BJ)": 119.3, "r²SCAN-D4": 113.0, "LC-ωPBE-D3(BJ)": 130.2, "ωB97M-V in C-PCM": 128.5}, {"member": "Ge(GeH₃)(SiH₃)₂–H", "note": "Direct.", "ωB97M-V": 133.9, "PBE0-D3(BJ)": 129.1, "r²SCAN-D4": 121.1, "LC-ωPBE-D3(BJ)": 137.6, "ωB97M-V in C-PCM": 142.1}, {"member": "Ge(GeH₃)₂(SiH₃)–H", "note": "Direct.", "ωB97M-V": 124.3, "PBE0-D3(BJ)": 126.5, "r²SCAN-D4": 123.1, "LC-ωPBE-D3(BJ)": 132.0, "ωB97M-V in C-PCM": 125.6}, {"member": "Ge(GeH₃)₃–H", "note": "Direct. Its record lists a doubt.", "ωB97M-V": 128.1, "PBE0-D3(BJ)": 130.8, "r²SCAN-D4": 126.8, "LC-ωPBE-D3(BJ)": 136.2, "ωB97M-V in C-PCM": 136.8}], "agreement": {"margin": 4.0, "all methods": {"on_each_member's_sign": {"agree": 4, "disagree": 0}, "on_each_pair's_order": {"agree": 1, "disagree": 1, "too_close_to_tell": 4}}, "PBE0-D3(BJ) against ωB97M-V": {"on_each_member's_sign": {"agree": 4, "disagree": 0}, "on_each_pair's_order": {"agree": 1, "disagree": 0, "too_close_to_tell": 5}, "mean_difference": -1.52, "mean_absolute_difference_as_percent_of_the_mean_size": 3.1, "mean_absolute_difference_in_changes_between_members_as_percent_of_their_mean_size": 107.3}, "r²SCAN-D4 against ωB97M-V": {"on_each_member's_sign": {"agree": 4, "disagree": 0}, "on_each_pair's_order": {"agree": 1, "disagree": 1, "too_close_to_tell": 4}, "mean_difference": -6.95, "mean_absolute_difference_as_percent_of_the_mean_size": 5.4, "mean_absolute_difference_in_changes_between_members_as_percent_of_their_mean_size": 146.5}, "LC-ωPBE-D3(BJ) against ωB97M-V": {"on_each_member's_sign": {"agree": 4, "disagree": 0}, "on_each_pair's_order": {"agree": 2, "disagree": 0, "too_close_to_tell": 4}, "mean_difference": 6.05, "mean_absolute_difference_as_percent_of_the_mean_size": 4.7, "mean_absolute_difference_in_changes_between_members_as_percent_of_their_mean_size": 51.6}, "ωB97M-V in C-PCM against ωB97M-V": {"on_each_member's_sign": {"agree": 4, "disagree": 0}, "on_each_pair's_order": {"agree": 3, "disagree": 0, "too_close_to_tell": 3}, "mean_difference": 5.3, "mean_absolute_difference_as_percent_of_the_mean_size": 4.1, "mean_absolute_difference_in_changes_between_members_as_percent_of_their_mean_size": 87.3}}}, {"quantity": "the path's highest free energy above the separate reactants at 25 °C, in kJ/mol", "methods_and_checks": ["Each cluster is a free molecule, whose name gives the bond that breaks after a dash, or as atoms 1 and 2 of its SMILES, and one step's rate isn't a film's etch rate. The functionals' values are def2-TZVPD single points by PySCF 2.15.1, in SMD water unless another continuum is named, on B3LYP-D4's structures, which a learned potential proposed, and with B3LYP-D4's vibrations. Any CCSD(T) is Psi4 1.11's DLPNO, with MP2's correction to the basis limit and ωB97M-V's solvation. The separate reactants are the cluster alone, and the etchant with its waters, each at 1 mol/L but for water, which is pure. Every method's barrier is along the path whose top is the lowest found by ωB97M-V, though it may start from a minimum beside that path, and every method's highest free energy is on that same path, which needn't be the lowest by the other methods. These calculations missed their check against measurements. ωB97M-V's barriers are 13 kJ/mol (17%) off on average for molecules in water, and order 49 of 53 clearly different pairs rightly, but its differences are about as far off as the measured ones are large. Against films' etch rates it's 27 kJ/mol (30%) off for Si, Ge and their compounds, and 44 (54%) too low for metals' oxides. It orders only 24 of 35 clear pairs of films rightly, and wrongly makes nitride faster than silica in dilute HF, and Ge slower than Si in H₂O₂.", "Water's own path also runs in such a bath, so a barrier above water's doesn't mean that this etchant slows the step."], "members": [{"member": "Ge(SiH₃)₃–H", "ωB97M-V": 125.5, "PBE0-D3(BJ)": 119.3, "r²SCAN-D4": 113.0, "LC-ωPBE-D3(BJ)": 130.2, "ωB97M-V in C-PCM": 128.5}, {"member": "Ge(GeH₃)(SiH₃)₂–H", "ωB97M-V": 133.9, "PBE0-D3(BJ)": 129.1, "r²SCAN-D4": 121.1, "LC-ωPBE-D3(BJ)": 137.6, "ωB97M-V in C-PCM": 142.1}, {"member": "Ge(GeH₃)₂(SiH₃)–H", "ωB97M-V": 124.3, "PBE0-D3(BJ)": 126.5, "r²SCAN-D4": 123.1, "LC-ωPBE-D3(BJ)": 132.0, "ωB97M-V in C-PCM": 125.6}, {"member": "Ge(GeH₃)₃–H", "ωB97M-V": 128.1, "PBE0-D3(BJ)": 130.8, "r²SCAN-D4": 126.8, "LC-ωPBE-D3(BJ)": 136.2, "ωB97M-V in C-PCM": 136.8}], "agreement": {"margin": 4.0, "all methods": {"on_each_member's_sign": {"agree": 4, "disagree": 0}, "on_each_pair's_order": {"agree": 1, "disagree": 1, "too_close_to_tell": 4}}, "PBE0-D3(BJ) against ωB97M-V": {"on_each_member's_sign": {"agree": 4, "disagree": 0}, "on_each_pair's_order": {"agree": 1, "disagree": 0, "too_close_to_tell": 5}, "mean_difference": -1.52, "mean_absolute_difference_as_percent_of_the_mean_size": 3.1, "mean_absolute_difference_in_changes_between_members_as_percent_of_their_mean_size": 107.3}, "r²SCAN-D4 against ωB97M-V": {"on_each_member's_sign": {"agree": 4, "disagree": 0}, "on_each_pair's_order": {"agree": 1, "disagree": 1, "too_close_to_tell": 4}, "mean_difference": -6.95, "mean_absolute_difference_as_percent_of_the_mean_size": 5.4, "mean_absolute_difference_in_changes_between_members_as_percent_of_their_mean_size": 146.5}, "LC-ωPBE-D3(BJ) against ωB97M-V": {"on_each_member's_sign": {"agree": 4, "disagree": 0}, "on_each_pair's_order": {"agree": 2, "disagree": 0, "too_close_to_tell": 4}, "mean_difference": 6.05, "mean_absolute_difference_as_percent_of_the_mean_size": 4.7, "mean_absolute_difference_in_changes_between_members_as_percent_of_their_mean_size": 51.6}, "ωB97M-V in C-PCM against ωB97M-V": {"on_each_member's_sign": {"agree": 4, "disagree": 0}, "on_each_pair's_order": {"agree": 3, "disagree": 0, "too_close_to_tell": 3}, "mean_difference": 5.3, "mean_absolute_difference_as_percent_of_the_mean_size": 4.1, "mean_absolute_difference_in_changes_between_members_as_percent_of_their_mean_size": 87.3}}}]}